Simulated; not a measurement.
{"formula": "BaY2Ge3O10", "space_group": "P2_1/m", "property": "orbital make-up of the electronic states", "method": {"name": "r²SCAN, with Löwdin's projections of the states", "program": "our DFT code", "known_error": "In our tests on 61 crystals, our DFT code and VASP agreed within 0.05 eV on a centre and 1 point on a share nine times in ten, but another choice of orbitals often changes a share by 10 to 60% of itself, and typically moves a centre by 0.1 eV, or by 0.3 for an early metal's d and 0.7 for a metal's p."}, "notes": ["Our DFT code projects the states on free atoms' orbitals, made orthogonal by Löwdin's method, and our own script averages over energy, so counts and shares are approximate.", "A shell's centre is the mean energy of the middle 80% of its filled states, over all its element's atoms, and its marks are the means around their 10% and 90% points. Its count includes its share of the bonds, so a formally empty shell has one too.", "What a shell has below the lowest energy that is counted, as in the 2s bands of N, O and F, is left out, so its count can be short.", "Energies are from the valence-band top, and states are counted down to −12 eV, or −17 for Ba 5p and Ge 4s. A shell may have gaps between its marks, so its centre is a mean and needn't be a level. Weight in a distant band can pull a mark far out, and the centre too.", "The shares of the highest filled and the lowest empty state are means over any states that are degenerate with them. Those within 0.3 eV can differ, since a flatter band nearby can outweigh that state.", "The empty d shell of Ba is projected on for the shares, and not for the counts.", "The d shells of Ba and Y are wide enough to take in part of the neighbours' states, so their weight in the filled states can be too high.", "These states are calculated without spin–orbit coupling, which would split Ba 5p.", "The remaining notes are on the crystal's structure and ground state.", "The gap in r²SCAN is typically 20 to 30% too narrow, by our tests."], "caution": "Some of these results are doubtful; see the notes after them.", "structure": {"cell": {"a": 5.599, "b": 12.425, "c": 7.001, "beta": 106.41}, "sites": [["Ba", "2e", 0.2344, 0.25, 0.4879], ["Y", "4f", 0.1518, 0.6012, 0.1758], ["Ge", "2e", 0.4199, 0.25, 0.0246], ["Ge", "4f", 0.3052, 0.5523, 0.7017], ["O", "2e", 0.1202, 0.25, 0.8604], ["O", "2e", 0.6583, 0.25, 0.9119], ["O", "4f", 0.1165, 0.5402, 0.8633], ["O", "4f", 0.1358, 0.6174, 0.4875], ["O", "4f", 0.4318, 0.1384, 0.184], ["O", "4f", 0.4479, 0.0686, 0.6809]], "relaxed_in": "r²SCAN", "starting_structure": "a guess, made by putting other elements into another crystal's structure, and relaxing or resizing it with learned potentials"}, "values": {"filled_shells": {"Ba 5p": {"electrons_per_atom": 5.9, "centre_eV": -10.1, "lower_mark_eV": -10.3, "upper_mark_eV": -9.3}, "Y 4d": {"electrons_per_atom": 1.1, "centre_eV": -2.38, "lower_mark_eV": -4.8, "upper_mark_eV": -0.8}, "Ge 4s": {"electrons_per_atom": 0.5, "centre_eV": -6.64, "lower_mark_eV": -8.3, "upper_mark_eV": -5.0}, "Ge 4p": {"electrons_per_atom": 1.0, "centre_eV": -3.58, "lower_mark_eV": -5.1, "upper_mark_eV": -2.0}, "O 2p": {"electrons_per_atom": 5.0, "centre_eV": -1.87, "lower_mark_eV": -4.8, "upper_mark_eV": -0.4}}, "shares_within_0.3_eV_of_the_valence_band_top_percent": {"O 2p": 96, "Y 4d": 1, "Ba 5d": 1, "the rest": 2}, "shares_within_0.3_eV_of_the_conduction_band_bottom_percent": {"Ge 4s": 19, "O 2p": 12, "Y 4d": 3, "Ba 5d": 2, "Ge 4p": 1, "the rest": 64}, "shares_of_the_highest_filled_state_percent": {"O 2p": 97, "Y 4d": 1, "Ge 4p": 1, "the rest": 1}, "shares_of_the_lowest_empty_state_percent": {"Ge 4s": 17, "O 2p": 10, "Y 4d": 2, "Ba 5d": 1, "Ge 4p": 1, "the rest": 69}}, "ground_state": {"method": "r²SCAN", "program": "our DFT code", "energy_above_hull_meV_per_atom": 2, "magnetic_order": "none"}, "notes_on_the_results": {"notes": ["The highest energy at which Ba 5p holds most of the states is −9.92 eV, and the next band begins 2.15 eV above that.", "The rest of the states lies in shells that aren't named, such as most elements' outer s, or in no orbital, as between the atoms. At the conduction-band bottom it is so large that the named shells are a poor description. Most metals' empty p shells aren't projected on, so their neighbours' counts and shares take in part of that weight."]}, "run_times": {"this_property": ["Our DFT code, r²SCAN single point with density of states, 2 runs (32 atoms, 60 k-points, 495-point k-mesh for the density of states): 99 s to 1.7 min each on 16 vCPUs (AMD EPYC).", "Of these, the runs added for the analysis of the shells (methods run: r²SCAN) used 27 vCPU-minutes.", "Of these, the runs added for the analysis of the band edges (methods run: r²SCAN) used 26 vCPU-minutes.", "A calculation may also rest on runs that weren't added for it."]}}